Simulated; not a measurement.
{"series": "Pairs of an interstitial F with a defect on a site of O in monoclinic ZrO2, at the charge -1", "what_changes": "the partner", "about": "These values are gathered from the members' own records, and the series may have further members that aren't given here. A pair of members is compared in the methods that have both. The methods disagree on it if two put it in opposite orders, each by more than any stated margin, and it's otherwise too close to tell if one is within that margin. Signs are counted likewise. A percentage is null where the mean size is within the margin. Agreement between methods doesn't show that they're right.", "quantities": [{"quantity": "the relaxation volume with the Fermi level tied to the valence band's edge, in Å³", "methods_and_checks": ["Plane-wave PAW DFT, from supercells' stresses, with each method on its own lattice. Against measurements, and as a share of their mean size, HSE06 missed the volumes of 12 dopants in Si, Ge, GaAs and diamond by 20% on average, the pressure shifts of 16 levels in Si, Ge, GaAs and InP by 19%, and the traceless dipoles of 6 defects in Si and diamond by 26%, with every clear sign right. Most of those levels' shifts are largely the band's own. No other host was checked, and so no oxide or nitride."], "members": [{"member": "Cl on a site of O", "HSE06": 9.4, "DD-r²SCAN": 11.4, "r²SCAN": 11.4}, {"member": "F on a site of O", "HSE06": 1.9, "DD-r²SCAN": 2.7, "r²SCAN": 2.9}], "agreement": {"margin": 0.7, "all methods": {"on_each_member's_sign": {"agree": 2, "disagree": 0}, "on_each_pair's_order": {"agree": 1, "disagree": 0}}, "DD-r²SCAN against HSE06": {"on_each_member's_sign": {"agree": 2, "disagree": 0}, "on_each_pair's_order": {"agree": 1, "disagree": 0}, "mean_difference": 1.4, "mean_absolute_difference_as_percent_of_the_mean_size": 24.8, "mean_absolute_difference_in_changes_between_members_as_percent_of_their_mean_size": 16.0}, "r²SCAN against HSE06": {"on_each_member's_sign": {"agree": 2, "disagree": 0}, "on_each_pair's_order": {"agree": 1, "disagree": 0}, "mean_difference": 1.5, "mean_absolute_difference_as_percent_of_the_mean_size": 26.5, "mean_absolute_difference_in_changes_between_members_as_percent_of_their_mean_size": 13.3}}}]}